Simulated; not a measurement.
{"property": "cleavage with guests", "host": "AlN", "host_structure": "wurtzite", "plane": "(1 0 -1 0)", "guest": "N between sites", "coverage": "1.62 per nm², which is 1 in 4 of the plane's own cells", "series": ["The cleavage of wurtzite AlN on (1 0 -1 0), with guests between sites, 1 in 4 cells", "The cleavage of wurtzite AlN on (1 0 -1 0), with N between sites"], "definition": "The guests lie in an ordered sheet at the cut. The work of separation is the energy to part the crystal at a cut, per unit area, and so is the sum of the two new faces' energies. The rigid one moves the two sides apart with no atom relaxed, and the traction is its slope with the opening. The relaxed work's change for each guest is the guest's energy on the new face less that in the crystal, which is the segregation energy in Rice and Wang's theory of embrittlement. A negative one weakens the crystal. The number of guests is fixed, as in a fast fracture, and every cell is neutral. The relaxed work takes them from their lowest form in the crystal to their lowest on a face, and the rigid one parts the crystal as it has relaxed around them. The rigid values are those of one cut. The cut one layer further along, or one that leaves the guests on the other half, can be weaker. Other defects of the same atoms in the crystal, such as a guest on a host atom's site, with that atom pushed out, weren't searched, and may be lower. The z axis is the plane's normal, so a slab's upper face is (1 0 -1 0).", "method": "r²SCAN in VASP 6.6.1 (a patched build), on 64 sites that are 10.8 Å thick, in a cell of 7.96 × 7.96 Å at 77°, with about 12.5 Å of vacuum once they're apart. The learned potential PET-MAD ranked the plane's cuts, of which r²SCAN's lowest was taken, and searched the clean faces for a reconstruction in this cell. It then relaxed the guest from a grid over the faces and from just under them, and from the crystal's empty spheres and bonds near the cut, in 268 relaxations. r²SCAN relaxed the lowest forms, and every value and structure here is DFT's. In the crystal the plane's lattice and the cell's lean were held, and its height relaxed on the coarser mesh, so the traction at no opening isn't quite zero. Moments were tried with the guest in the crystal and on a face. Proposed forms in which a layer peels off were left out, since in a metastable crystal they begin another phase. So were clean faces on which the search's heat or hard shakes had put an atom on another element's site, or sunk one metal below another, which takes diffusion. The slab's middle, with 16 of its atoms, was held as in the crystal. The rest was relaxed on 8 k-points, and the energy is on 25 k-points, with Gaussian smearing of 0.1 eV and, where its faces differ, a dipole correction. A relaxation had that only if the slab has a gap and its two vacuum levels differ by over 1 eV. The closed cell has the same points in the plane, and its cut was opened by lengthening its third vector, with fewer points along that as it opens. All values are from plane waves to 600 eV and the PAW datasets Al and N_GW_new. Stresses were corrected for the basis's Pulay stress. Moments, parallel on each face, were tried on the atoms that lose bonds, in the rigid cut and in any low slab with a gap under 0.6 eV. A magnetic state is given if it's over 4 meV lower, so where moments are just setting in, a traction can be too high by a few per cent of the peak. PBEsol and r²SCAN+rVV10 repeated the key energies, and the traction at r²SCAN's peak, as single points on its structures, strained to their own lattices, but for r²SCAN+rVV10, which is on r²SCAN's. HSE06 repeated the relaxed work on the unstrained structures and 4 k-points, with r²SCAN's change to the finer mesh added. The other functionals had the starting moments of r²SCAN's magnetic states, and tried no others. Bader's charges are from critic2. Neighbours are listed out to 2.30 Å, or to 1.22 times the nearest one's distance if that is more, and gaps are those on the k-mesh. There is no spin–orbit coupling, zero-point motion or temperature.", "known_errors": "Values of this sort haven't been checked against measurements. In a few tests, a finer k-mesh, a thicker slab or single points in a second code, our DFT code, moved a guest's change in the relaxed work by about 0.01 eV, or under 1% of its cell's work. A harder search of 9 random cases moved none by over 0.01 eV. Those forms are included, but a face, or a guest on a site, may have a lower one too. The changes in the rigid work and the traction depend far more on the guest's form, and on how it lies to the cut: with N in AlN, two equally low forms give the first as 0.0 and −1.0 eV. ", "doubts": ["Some of these results are doubtful; see the notes after them."], "change_in_the_relaxed_work_eV_per_guest": {"r2SCAN": -2.33, "PBEsol": -2.13, "r2SCAN+rVV10": -2.33, "HSE06": -2.32}, "agreement_on_that_change": "The methods agree on the sign. They span 0.2 eV, or 9% of their mean size.", "change_in_the_relaxed_work_percent": {"r2SCAN": -12.5, "PBEsol": -11.7, "r2SCAN+rVV10": -11.6, "HSE06": -12.9}, "change_in_the_rigid_work_eV_per_guest": {"r2SCAN": -1.0, "PBEsol": -0.92, "r2SCAN+rVV10": -0.99}, "change_in_the_peak_traction_percent": {"r2SCAN": -4.5, "PBEsol": -4.4, "r2SCAN+rVV10": -4.4}, "agreement_on_the_traction's_change": "The methods agree on the sign. They span 0.1 percentage points, or 2% of their mean size.", "relaxed_work_of_separation_J_per_m2": {"with_guests": {"r2SCAN": 4.24, "PBEsol": 4.14, "r2SCAN+rVV10": 4.63, "HSE06": 4.07}, "clean": {"r2SCAN": 4.84, "PBEsol": 4.69, "r2SCAN+rVV10": 5.24, "HSE06": 4.67}}, "peak_traction_GPa": {"with_guests": {"r2SCAN": 42.5, "PBEsol": 40.2, "r2SCAN+rVV10": 43.4}, "clean": {"r2SCAN": 44.5, "PBEsol": 42.1, "r2SCAN+rVV10": 45.3}}, "cut": {"bonds_broken_in_the_cell": "8 Al–N of 1.89 Å", "outermost_atoms": "4 Al + 4 N on both faces", "gap_between_its_atomic_planes_ang": 1.79}, "perfect_crystal_r2SCAN": {"space_group": "P6_3mc (186)", "conventional_cell_to_which_the_indices_refer": {"a_ang": 3.105, "c_ang": 4.975, "gamma": 120.0}, "gap_eV": 4.93, "atoms": [{"element": "Al", "neighbours_ang": "3 N at 1.887, 1 N at 1.899", "bader_charge_e": 2.41}, {"element": "N", "neighbours_ang": "3 Al at 1.887, 1 Al at 1.899", "bader_charge_e": -2.41}]}, "guest_in_the_crystal_r2SCAN": {"distance_from_the_cut's_middle_ang": 0.41, "neighbours_ang": "1 N at 1.376, 1 Al at 1.835, 1 Al at 1.848", "bader_charge_e": -1.11, "moment_muB": 0.45, "expansion_along_the_normal_ang": 0.13, "gap_eV": 1.16, "starts_on_the_coarser_mesh": [{"start": "one of the search's", "energy_eV": 0.42, "distance_from_the_cut's_middle_ang": 0.42, "neighbours_ang": "1 N at 1.377, 1 Al at 1.830, 1 Al at 1.840"}, {"start": "one of the search's", "energy_eV": 0.42, "distance_from_the_cut's_middle_ang": 1.49, "neighbours_ang": "1 N at 1.377, 2 Al at 1.845, 1 Al at 2.154"}, {"start": "one of the search's", "energy_eV": 0.52, "distance_from_the_cut's_middle_ang": 1.52, "neighbours_ang": "1 N at 1.381, 2 Al at 1.835"}, {"start": "one of the search's", "energy_eV": 0.52, "distance_from_the_cut's_middle_ang": 2.09, "neighbours_ang": "1 N at 1.381, 1 Al at 1.826, 1 Al at 1.876, 1 Al at 2.153"}, {"start": "a trial of moments on every atom", "ended": "as the one given"}, {"start": "a trial of moments on every atom", "energy_eV": 0.0}, {"start": "a trial of moments on every atom", "energy_eV": 0.12, "distance_from_the_cut's_middle_ang": 1.55, "neighbours_ang": "1 N at 1.378, 2 Al at 1.837", "moment_muB": 0.44}, {"start": "a trial of moments on every atom", "energy_eV": 0.12, "distance_from_the_cut's_middle_ang": 2.05, "neighbours_ang": "1 N at 1.378, 1 Al at 1.832, 1 Al at 1.861, 1 Al at 2.184", "moment_muB": 0.19}, {"start": "a shake of the best", "energy_eV": 0.0}], "structure": {"cell_ang": [[6.21, -4.975, 0.0], [6.21, 4.975, 0.0], [0.0, 0.0, 10.885]], "atoms_ang": ["Al -0.014 0.004 1.163", "N -0.014 -1.870 0.976", "Al 1.557 -2.467 1.835", "N 1.559 -4.351 1.828", "Al 1.560 0.014 3.680", "N 1.545 -1.883 3.642", "Al 3.097 -2.476 4.537", "N 3.069 -4.371 4.544", "Al 3.115 0.000 6.315", "N 3.097 -1.894 6.330", "Al 4.642 -2.466 7.265", "N 4.605 -4.371 7.209", "Al 4.656 0.090 9.073", "N 4.655 -1.834 9.060", "Al 6.196 -2.210 10.040", "N 6.196 -5.077 9.627", "Al 3.080 0.014 0.915", "N 3.099 -1.890 0.899", "Al 4.650 -2.448 1.836", "N 4.603 -4.360 1.906", "Al 4.647 0.020 3.622", "N 4.644 -1.879 3.638", "Al 6.196 -2.477 4.542", "N 6.196 -4.380 4.555", "Al 6.196 -0.014 6.332", "N 6.196 -1.908 6.345", "Al 7.749 -2.466 7.265", "N 7.787 -4.371 7.209", "Al 7.736 0.090 9.073", "N 7.736 -1.834 9.060", "Al 9.241 -2.507 9.980", "N 9.256 -4.405 9.980", "Al 6.196 0.111 0.930", "N 6.196 -1.768 0.981", "Al 7.742 -2.448 1.836", "N 7.789 -4.360 1.906", "Al 7.744 0.020 3.622", "N 7.747 -1.879 3.638", "Al 9.294 -2.476 4.537", "N 9.322 -4.371 4.544", "Al 9.276 0.000 6.315", "N 9.294 -1.894 6.330", "Al 10.839 -2.525 7.212", "N 10.861 -4.407 7.236", "Al 10.710 -0.142 8.911", "N 10.752 -2.016 9.002", "Al 12.405 -2.252 9.971", "N 12.405 -4.303 10.001", "Al 9.311 0.014 0.915", "N 9.292 -1.890 0.899", "Al 10.834 -2.467 1.835", "N 10.833 -4.351 1.828", "Al 10.832 0.014 3.680", "N 10.846 -1.883 3.642", "Al 12.405 -2.472 4.538", "N 12.405 -4.374 4.536", "Al 12.405 0.013 6.358", "N 12.405 -1.894 6.349", "Al 13.971 -2.525 7.212", "N 13.950 -4.407 7.236", "Al 14.100 -0.142 8.911", "N 14.058 -2.016 9.002", "Al 15.570 -2.507 9.980", "N 15.555 -4.405 9.980", "N 6.196 -4.004 10.488"]}}, "guest_on_a_face_r2SCAN": {"face": "upper", "height_over_the_host's_outermost_atom_ang": 1.3, "neighbours_ang": "1 N at 1.474, 1 Al at 1.860", "bader_charge_e": -0.76, "moment_muB": 0.6, "slab_gap_eV": 1.81, "ionisation_energy_of_the_highest_filled_level_which_may_be_a_surface_state_eV": {"upper_face": 5.08, "lower_face": 4.33}, "moment_muB_per_cell": 1.0, "starts_on_the_coarser_mesh": [{"start": "one of the search's", "energy_eV": 0.85, "face": "upper", "height_over_the_host's_outermost_atom_ang": 0.89, "neighbours_ang": "1 N at 1.375, 1 Al at 1.836"}, {"start": "one of the search's", "energy_eV": 0.67, "face": "upper", "height_over_the_host's_outermost_atom_ang": 1.29, "neighbours_ang": "1 N at 1.446, 1 Al at 1.847"}, {"start": "one of the search's", "energy_eV": 0.67, "face": "upper", "height_over_the_host's_outermost_atom_ang": -1.32, "neighbours_ang": "1 N at 1.446, 2 Al at 1.878, 1 Al at 1.904"}, {"start": "one of the search's", "energy_eV": 0.87, "face": "upper", "height_over_the_host's_outermost_atom_ang": -1.33, "neighbours_ang": "1 N at 1.458, 2 Al at 1.856, 1 Al at 1.883"}, {"start": "a trial of moments", "energy_eV": 0.38, "face": "upper", "height_over_the_host's_outermost_atom_ang": 0.94, "neighbours_ang": "1 N at 1.393, 1 Al at 1.843", "moment_muB": 0.5}, {"start": "a trial of moments", "ended": "as the one given"}, {"start": "a trial of moments", "energy_eV": 0.0}, {"start": "a trial of moments", "energy_eV": 0.17, "face": "upper", "height_over_the_host's_outermost_atom_ang": -1.36, "neighbours_ang": "1 N at 1.486, 2 Al at 1.846, 1 Al at 1.872", "moment_muB": 0.08}, {"start": "a shake of the best", "energy_eV": 0.0}], "structure": {"cell_ang": [[6.21, -4.975, 0.0], [6.21, 4.975, 0.0], [0.0, 0.0, 21.5]], "atoms_ang": ["Al -0.001 0.863 6.566", "N 0.000 -2.384 6.316", "Al 1.552 -1.793 7.030", "N 1.552 -4.876 7.105", "Al 1.552 -0.028 9.017", "N 1.552 -1.898 8.989", "Al 3.104 -2.476 9.835", "N 3.104 -4.375 9.835", "Al 3.104 0.011 11.628", "N 3.104 -1.887 11.628", "Al 4.660 -2.492 12.478", "N 4.659 -4.375 12.500", "Al 4.695 0.031 14.348", "N 4.655 -1.862 14.328", "Al 6.222 -2.590 14.970", "N 6.215 -4.343 15.146", "Al 3.104 0.863 6.566", "N 3.104 -2.384 6.316", "Al 4.657 -1.793 7.030", "N 4.657 -4.876 7.105", "Al 4.657 -0.028 9.017", "N 4.657 -1.898 8.989", "Al 6.209 -2.476 9.835", "N 6.209 -4.375 9.835", "Al 6.209 0.011 11.628", "N 6.209 -1.887 11.628", "Al 7.771 -2.483 12.501", "N 7.769 -4.382 12.511", "Al 7.749 0.042 14.374", "N 7.752 -1.846 14.308", "Al 9.314 -2.424 15.119", "N 9.314 -4.315 15.092", "Al 6.209 0.863 6.566", "N 6.209 -2.384 6.316", "Al 7.762 -1.793 7.030", "N 7.762 -4.876 7.105", "Al 7.762 -0.029 9.018", "N 7.762 -1.899 8.988", "Al 9.314 -2.476 9.835", "N 9.314 -4.375 9.835", "Al 9.314 0.011 11.628", "N 9.314 -1.887 11.628", "Al 10.857 -2.483 12.501", "N 10.859 -4.382 12.511", "Al 10.879 0.042 14.374", "N 10.877 -1.846 14.308", "Al 12.407 -2.590 14.970", "N 12.413 -4.343 15.146", "Al 9.314 0.863 6.567", "N 9.314 -2.384 6.315", "Al 10.867 -1.793 7.030", "N 10.866 -4.876 7.105", "Al 10.866 -0.029 9.018", "N 10.867 -1.899 8.988", "Al 12.419 -2.476 9.835", "N 12.419 -4.375 9.835", "Al 12.419 0.011 11.628", "N 12.419 -1.887 11.628", "Al 13.968 -2.492 12.478", "N 13.969 -4.375 12.500", "Al 13.933 0.031 14.348", "N 13.973 -1.862 14.328", "Al 15.524 -2.622 14.950", "N 15.524 -4.373 15.134", "N 3.104 1.247 16.445"]}}, "clean_slab_r2SCAN": {"slab_gap_eV": 3.51, "ionisation_energy_of_the_highest_filled_level_which_may_be_a_surface_state_eV": 5.92, "largest_move_from_the_crystal's_sites_ang": 0.91}, "rigid_opening_with_guests_r2SCAN": {"columns": ["opening_ang", "energy_J_per_m2", "traction_GPa", "gap_eV", "largest_moment_muB"], "rows": ["0 | 0.0 | 0.02 | 1.16 | 0.45", "0.25 | 0.55 | 36.3 | 1.24 | 0.47", "0.45 | 1.358 | 42.5 | 1.29 | 0.48", "0.65 | 2.196 | 40.5 | 1.32 | 0.5", "0.9 | 3.126 | 33.6 | 1.32 | 0.51", "1.4 | 4.425 | 19.0 | 1.23 | 0.53", "2.2 | 5.334 | 6.05 | 0.51 | 0.54", "apart | 5.746 | – | 0.43 | 0.58"]}, "rigid_opening_clean_r2SCAN": {"columns": ["opening_ang", "energy_J_per_m2", "traction_GPa", "gap_eV"], "rows": ["0 | 0.0 | 0.0 | 4.93", "0.25 | 0.578 | 38.1 | 4.64", "0.45 | 1.426 | 44.5 | 4.35", "0.65 | 2.302 | 42.3 | 4.01", "0.9 | 3.273 | 35.0 | 3.47", "1.4 | 4.626 | 19.7 | 2.49", "2.2 | 5.569 | 6.28 | 1.83", "apart | 6.005 | – | 1.73"]}, "notes_on_the_results": {"doubts": ["The clean slab's relaxation reaches its held middle, whose bonds changed by up to 1.4% and whose forces reach 0.5 eV/Å. So a thicker slab may give a lower work."]}, "run_times": ["r²SCAN relaxation of the crystal, in VASP (4 atoms): 196 s on 16 vCPUs (AMD EPYC).", "a search of cuts and their faces on the learned potential PET-MAD (16 atoms): 125 s on 16 vCPUs (AMD EPYC).", "r²SCAN relaxation of a slab, in VASP, 2 runs (16 atoms): 266 to 466 s each on 16 vCPUs (AMD EPYC).", "r²SCAN relaxation of a slab, from a shake, in VASP (16 atoms): 495 s on 16 vCPUs (AMD EPYC).", "a search of faces in a wider cell on the learned potential PET-MAD (64 atoms): 728 s on 16 vCPUs (AMD EPYC).", "r²SCAN relaxation of a slab, in VASP, 9 runs (64 to 65 atoms): 514 to 3,052 s each on 32 vCPUs (AMD EPYC).", "r²SCAN relaxation of a slab, from a shake, in VASP, 2 runs (64 to 65 atoms): 3,745 to 4,599 s each on 32 vCPUs (AMD EPYC).", "a search of a guest's sites on the learned potential PET-MAD (64 atoms): 636 s on 16 vCPUs (AMD EPYC).", "r²SCAN single point of the closed cell, in VASP, 5 runs (64 to 65 atoms): 88 to 1,202 s each on 32 vCPUs (AMD EPYC, Intel Xeon).", "r²SCAN single point of a slab, in VASP, 6 runs (64 to 65 atoms): 296 to 2,830 s each on 32 vCPUs (AMD EPYC).", "r²SCAN single point of a partly opened cut, in VASP, 12 runs (64 to 65 atoms): 334 to 3,221 s each on 32 vCPUs (AMD EPYC, Intel Xeon).", "PBEsol relaxation of the crystal, in VASP (4 atoms): 38 s on 16 vCPUs (AMD EPYC).", "PBEsol single point of the closed cell, in VASP, 2 runs (64 to 65 atoms): 258 to 902 s each on 32 vCPUs (AMD EPYC).", "PBEsol single point of a slab, in VASP, 4 runs (64 to 65 atoms): 474 to 1,649 s each on 32 vCPUs (AMD EPYC, Intel Xeon).", "PBEsol single point of a partly opened cut, in VASP, 2 runs (64 to 65 atoms): 343 to 1,122 s each on 32 vCPUs (Intel Xeon).", "r²SCAN+rVV10 single point of the closed cell, in VASP, 2 runs (64 to 65 atoms): 637 to 1,356 s each on 32 vCPUs (AMD EPYC).", "r²SCAN+rVV10 single point of a slab, in VASP, 4 runs (64 to 65 atoms): 865 to 3,251 s each on 32 vCPUs (AMD EPYC, Intel Xeon).", "r²SCAN+rVV10 single point of a partly opened cut, in VASP, 2 runs (64 to 65 atoms): 528 to 1,519 s each on 32 vCPUs (AMD EPYC).", "HSE06 single point of the closed cell, in VASP, 2 runs (64 to 65 atoms): 988 to 1,283 s each on 32 vCPUs (AMD EPYC, Intel Xeon).", "HSE06 single point of a slab, in VASP, 2 runs (64 to 65 atoms): 2,573 to 5,479 s each on 32 vCPUs (AMD EPYC).", "a search of a guest's sites under the faces on the learned potential PET-MAD (64 atoms): 96 s on 16 vCPUs (AMD EPYC).", "a search of a guest's sites in the crystal on the learned potential PET-MAD (64 atoms): 312 s on 16 vCPUs (AMD EPYC).", "r²SCAN relaxation of the crystal with its guest, in VASP, 8 runs (65 atoms): 1,210 to 7,093 s each on 32 vCPUs (AMD EPYC).", "r²SCAN relaxation of the crystal with its guest, from a shake, in VASP (65 atoms): 3,362 s on 32 vCPUs (AMD EPYC)."]}